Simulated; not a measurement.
{"reaction": "Ru(EtCp)2 + OH → Ru(cyclo[C(CH2CH2)CHCHCHCH])(EtCp) + H2O", "what": "Abstraction in the gas: OH takes H from C.", "abbreviations": {"EtCp": "ethylcyclopentadienyl, C7H9"}, "about": "One reaction of two uncharged molecules in the gas. The first is a precursor for atomic layer or chemical vapour deposition, a fragment of one or the product of its earlier exchanges, and the other a co-reactant, etchant, by-product or radical that it may meet. Such reactions run where doses overlap, and are only analogues of those on a surface. The reaction was listed by rule, so the same pair may react faster in another way, and its molecules may never have been made. Each is taken as a monomer, though some, such as BH3 and many of Al's, dimerise. Formulas show which atoms are joined, and no multiple bonds.", "method": {"program": "PySCF 2.15.1, in Gaussian basis sets with density fitting. Elements beyond Kr have scalar-relativistic core potentials, and lighter ones no relativity.", "search": "The learned potential OrbMol-v2 searched each molecule's shapes, conformers and spins. It sought the path from random guesses with the bonds half made, and by drawing the free molecules together, and followed each saddle down on both sides. Isomers of one complex are taken to interconvert freely.", "structures": "The lowest few forms of each molecule and the lowest path's saddles were relaxed in ωB97X-D3(BJ), in def2-TZVP with def2-SVP on C and H. So were that path's intermediates, and the reactants' complex and the deepest one where the potential binds them by over 34 kJ/mol, in one whole spin. That functional also gave the harmonic vibrations (by finite differences), the dipoles, the Mayer bond orders and the Hirshfeld charges, whose free atoms are spherical, spin-restricted Hartree–Fock ones.", "energies": "Single points on those structures in def2-TZVPD, with no counterpoise correction. ωB97M-V is the main method, and each molecule has the spin that is lowest in it. Open shells are unrestricted, and so is a singlet saddle, pair's complex or molecule with a partly filled d shell, where ωB97X-D3(BJ) finds that lower. Those states were tested for stability only in that functional, from which the others start. The d⁰ molecules of Cr, Ru and Os were tested too, unless a doubt says otherwise, but are taken as open shells only where all four functionals prefer that by 8 kJ/mol or more, since exact exchange favours it. Other singlet molecules are restricted and untested. r²SCAN has no exact exchange, and usually puts barriers too low. Spin–orbit coupling is left out, but for the levels of free O, OH and halogen atoms, which are from separate first-order PBE0 runs in our DFT code.", "thermal_terms": "Ideal gases at 1 bar, of rigid rotors with unscaled harmonic vibrations, each in one conformer. The entropy of modes under about 100 cm⁻¹ is damped by Grimme's formula. All the methods share these terms.", "rates": "Transition-state theory from the free reactants over each saddle, with Eckart's tunnelling. That is in series with their meeting, as hard spheres 5 Å across, and with the products' parting, by detailed balance with such a meeting (or for a single product, with its falling apart at kT/h). They're forward rates, in the limit of high pressure, with any complex in a steady state. An error of 10 kJ/mol changes one eightfold at 300 °C. The shared entropies' error can be tenfold too, and isn't in the spread."}, "known_errors": ["Against measurements on small molecules, ωB97M-V missed three of our five marks. Its reaction enthalpies are off by 7 kJ/mol on average (8%) in 27 cases with no transition metal, which passed, and by 20 (24%) in 14 with one, which missed. Its 16 rates of abstraction are off threefold on average, which passed. Its 12 other rates are off twentyfold, and their changes between like cases by 106%, which missed. The worst are its only two of transition metals: Ti(NMe2)4 with NH3 is ten million times too slow, for no known reason, and Fe(CO)4 with H2, which changes spin, 20,000 times too fast. Its 20 activation energies are off by 7 kJ/mol (42%), which missed. In that order CCSD(T), which lacks that Ti case, is off by 6%, 16%, elevenfold, eightfold and 21%. Four more cases have no calculated rate. Nearly all the rates are of silanes and germanes, and none is of Mo, W, Ru, Rh or Ir, nor of an exchange between centres, a silylation, an addition to an oxo or a transfer of O.", "In 47 random cases with a rate, most of them small, a separate search from other random starts gave one over ten times higher in 1 (2%), by 300,000 times, and over ten times lower in 2.", "DFT refines only the potential's lowest saddle for a stage, unless that fails. "], "molecules": {"Ru(EtCp)2": {"spin": "singlet", "reacting_bonds": ["C–H 1.10 Å, order 0.97"], "charges_e": ["Ru +0.30", "C -0.12"], "dipole_D": 0.2, "symmetry_number": 2}, "OH": {"spin": "doublet", "dipole_D": 1.75, "symmetry_number": 1}, "Ru(cyclo[C(CH2CH2)CHCHCHCH])(EtCp)": {"spin": "doublet", "charges_e": ["Ru +0.29"], "dipole_D": 0.53, "symmetry_number": 1}, "H2O": {"spin": "singlet", "reacting_bonds": ["O–H 0.96 Å, order 1.00"], "dipole_D": 2.05, "symmetry_number": 2}}, "reaction_enthalpy_at_298_K_kJ_mol": {"ωB97M-V": -68.4, "PW6B95-D3(BJ)": -69.0, "PBE0-D3(BJ)": -70.8, "r²SCAN-D4": -77.3, "range": "8.9 kJ/mol, 12% of their mean size", "signs": "agree"}, "of_which_zero_point_kJ_mol": -6.1, "reaction_entropy_at_298_K_J_mol_K": 16.2, "ωB97M-V_reaction_free_energy_at_1_bar_kJ_mol": {"100 °C": -74.7, "200 °C": -76.8, "300 °C": -79.2, "400 °C": -81.6}, "paths": [{"whole_spin": "doublet", "tries": 224, "path": "The lowest found. A lower one may exist.", "stages": [{"saddle_between": "the reactants' complex and the products' complex, by descents in DFT", "imaginary_mode_cm-1": "964i", "enthalpy_over_the_free_reactants_at_298_K_kJ_mol": {"ωB97M-V": -8.2, "PW6B95-D3(BJ)": -18.3, "PBE0-D3(BJ)": -21.4, "r²SCAN-D4": -33.7, "range": "25.5 kJ/mol, 125% of their mean size", "signs": "agree"}, "of_which_zero_point_kJ_mol": -4.1, "entropy_at_298_K_J_mol_K": -144.6, "parting": ["C–H 1.21 Å, order 0.69"], "forming": ["O–H 1.32 Å, order 0.38"], "other_bonds_between_the_two": ["C–O 2.52 Å, order 0.12"], "charge_on_the_first_reactants_atoms_e": 0.14, "spin_on_them": 0.39, "structure_Å": "Ru 0.00 0.00 0.00; C -0.36 -3.75 0.34; H -0.34 -4.77 -0.08; H -0.72 -3.83 1.38; H -1.09 -3.16 -0.22; C 1.03 -3.11 0.28; H 1.40 -3.11 -0.76; H 1.74 -3.72 0.86; C 1.08 -1.70 0.80; C 2.01 -0.69 0.38; H 2.77 -0.81 -0.39; C 1.78 0.49 1.16; H 2.34 1.42 1.10; C 0.70 0.22 2.06; H 0.30 0.91 2.80; C 0.27 -1.13 1.83; H -0.53 -1.63 2.37; C -2.27 2.25 1.74; H -2.95 2.91 2.30; H -1.25 2.91 1.65; H -1.98 1.37 2.34; C -2.78 1.89 0.36; H -3.06 2.81 -0.18; H -3.71 1.31 0.48; C -1.83 1.10 -0.51; C -0.73 1.62 -1.27; H -0.39 2.65 -1.26; C -0.20 0.56 -2.08; H 0.63 0.64 -2.78; C -0.97 -0.62 -1.82; H -0.83 -1.59 -2.29; C -1.97 -0.29 -0.86; H -2.74 -0.96 -0.46; O -0.06 3.41 1.38; H 0.26 2.60 0.92"}], "lowest_complexes_found": [{"what": "the reactants' complex", "enthalpy_over_the_free_reactants_at_298_K_kJ_mol": {"ωB97M-V": -30.1, "PW6B95-D3(BJ)": -43.8, "PBE0-D3(BJ)": -32.3, "r²SCAN-D4": -57.2, "range": "27.1 kJ/mol, 66% of their mean size", "signs": "agree"}, "entropy_at_298_K_J_mol_K": -130.3, "parting": ["C–H 1.10 Å, order 0.96"], "forming": ["O–H 2.70 Å, order 0.00"], "other_bonds_between_the_two": ["Ru–O 2.51 Å, order 0.47"], "charge_on_the_first_reactants_atoms_e": 0.29, "spin_on_them": 0.54}]}], "rates": {"°C": [100, 200, 300, 400], "log10_rate_constant_cm3_per_molecule_and_s": {"ωB97M-V": [-12.8, -12.9, -12.9, -12.9], "PW6B95-D3(BJ)": [-11.4, -11.8, -12.0, -12.1], "PBE0-D3(BJ)": [-11.0, -11.4, -11.7, -11.9], "r²SCAN-D4": [-9.6, -10.1, -10.6, -10.9], "range": [3.2, 2.8, 2.3, 2.0]}, "ωB97M-V_log10_chance_per_collision": [-3.6, -3.7, -3.7, -3.8], "ωB97M-V_limited_at_300_°C_by": "a saddle", "ωB97M-V_tunnelling_factor_at_the_highest_saddle": [1.0, 1.0, 1.0, 1.0]}, "run_times": ["search over shapes, conformers and spins, with the learned potential OrbMol-v2, 2 runs (32 to 33 atoms): 310 s each on 16 vCPUs (AMD EPYC).", "ωB97X-D3(BJ) relaxations and vibrations, and single points in four functionals, in PySCF, 2 runs (32 to 33 atoms): 4,807 to 6,716 s each on 16 vCPUs (AMD EPYC).", "search over shapes, conformers and spins, with the learned potential OrbMol-v2, 2 runs (2 to 3 atoms): 9 to 13 s each on 4 vCPUs (Intel Xeon).", "ωB97X-D3(BJ) relaxations and vibrations, and single points in four functionals, in PySCF, 2 runs (2 to 3 atoms): 7 to 18 s each on 4 vCPUs (AMD EPYC).", "search for a reaction's path, with the learned potential OrbMol-v2, 2 runs (35 atoms): 1,600 to 1,625 s each on 16 vCPUs (AMD EPYC).", "ωB97X-D3(BJ) saddle search and vibrations, and single points in four functionals, in PySCF (35 atoms): 25,442 s on 16 vCPUs (AMD EPYC).", "ωB97X-D3(BJ) relaxation of a complex, its vibrations, and single points in four functionals, in PySCF (35 atoms): 10,456 s on 16 vCPUs (AMD EPYC)."]}